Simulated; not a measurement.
{"property": "how strain changes a point defect's energies", "host": "wurtzite AlN", "formula": "AlN", "defect": "In on a site of Al", "symbol": "In_Al", "method": "Plane-wave PAW DFT in our DFT code, in a supercell of 160 sites with one k-point away from Γ, Gaussian smearing of 0.01 eV and no symmetry, at 0 K and without vibrations, dispersion or spin–orbit coupling. Each charge starts from its own lowest site, structure and spin, which a search of many sites, rebonded shapes and random moves had found in r²SCAN and HSE06, without strain. HSE06 relaxed the atoms to 0.005 eV/Å without strain, and to 0.01 at each strain of the series. DD-r²SCAN and r²SCAN each moved the atoms again, without strain. Each method has its own lattice and elastic constants, and its cutoff's middle is 510 eV in HSE06, 570 eV in DD-r²SCAN and 570 eV in r²SCAN. DD-r²SCAN is a dielectric-dependent global hybrid on r²SCAN, whose 23.6% of exact exchange is the inverse of r²SCAN's optical permittivity. G₀W₀ gives only the slope of the host's gap, on r²SCAN's orbitals and lattice and among 6×6×2 k-points, and warned that its gap or screening isn't converged. Each relaxed cell was searched for lower electronic states. A strained one starts from the unstrained structure and magnetic order, so another form may come lower under strain. Dipoles come from the stress less the perfect supercell's, averaged over the defect's own symmetry.", "known_error": "Against measurements, and as a share of their mean size, HSE06 missed the volumes of 12 dopants in Si, Ge, GaAs and diamond by 20% on average, the pressure shifts of 16 levels in Si, Ge, GaAs and InP by 19%, and the traceless dipoles of 6 defects in Si and diamond by 26%, with every clear sign right. Most of those levels' shifts are largely the band's own. No other host was checked, and so no oxide or nitride.", "definitions": "Strain and stress are positive in tension. The conventional cell's a lies along x and its b in the plane of x and y, and tensors are listed as xx, yy, zz, yz, xz and xy. The elastic dipole is minus the formation energy's slope in the strain, with the atoms' chemical potentials fixed. The relaxation volume is that energy's slope in the pressure, where 1 Å³ is 6.24 meV/GPa. It's the crystal's change of volume at a fixed number of sites. An atom's listed neighbours are only its nearest, and may leave out bonds that are over about a tenth longer. Under biaxial strain the crystal is a film on the named plane with a free face, and under uniaxial stress a bar along the named direction with free sides, both by linear elasticity. The values hold only for the printed form and its copies under the host's symmetry. Any form on an unlike site or along an unlike bond (basal instead of along c, or the reverse) wasn't strained, though it can lie close in energy and have slopes of the other sign.", "notes": [], "host_crystal": {"space_group": "P6_3mc", "a_b_c_Å": {"HSE06": [3.105, 3.105, 4.968], "DD-r²SCAN": [3.094, 3.094, 4.951], "r²SCAN": [3.107, 3.107, 4.979]}, "volume_per_atom_Å3": {"HSE06": 10.37, "DD-r²SCAN": 10.26, "r²SCAN": 10.41}, "bulk_modulus_GPa": {"HSE06": 212, "DD-r²SCAN": 220, "r²SCAN": 210}, "elastic_constants_in_HSE06_GPa": {"C11": 406, "C12": 140, "C13": 110, "C33": 381, "C44": 123, "C66": 133}, "band_gap_eV": {"HSE06": 5.62, "DD-r²SCAN": 6.79, "r²SCAN": 4.91}, "gap_under_pressure_meV_per_GPa": {"HSE06": 43.7, "DD-r²SCAN": 43.8, "r²SCAN": 42.1, "G₀W₀": 47.5}}, "states": [{"charge": 0, "net_spin_μB": 0, "structure_in_HSE06": {"point_group_within_0.1_Å": "3m", "in_words": "One In has 4 N at 2.08 to 2.11 Å, and lies on a site of Al, which in the perfect crystal has 4 neighbours at a mean 1.89 Å.", "nearest_atoms_Å": ["In 0.00 0.00 0.00", "N -1.71 -0.99 -0.65", "N 1.71 -0.99 -0.65", "N 0.00 1.98 -0.65", "N 0.00 0.00 2.11"]}, "Bader_charges_and_volumes_in_HSE06": "In +1.57 e and 13.1 Å³; the perfect host's Al +2.48 e and 3.7 Å³; the perfect host's N -2.48 e and 17.0 Å³", "elastic_dipole_eV": {"HSE06": [11.5, 11.5, 11.8, 0.0, 0.0, 0.0], "DD-r²SCAN": [11.9, 11.9, 12.1, 0.0, 0.0, 0.0], "r²SCAN": [11.6, 11.6, 11.8, 0.0, 0.0, 0.0]}, "relaxation_volume_Å3": {"HSE06": 8.8, "DD-r²SCAN": 8.7, "r²SCAN": 9.0}, "slopes_of_the_formation_energy": {"meV_per_%_of_biaxial_strain": {"(0 0 1)": {"HSE06": -163, "DD-r²SCAN": -171, "r²SCAN": -168}}, "meV_per_%_of_strain_under_uniaxial_stress": {"[1 0 0]": {"HSE06": -58, "DD-r²SCAN": -61, "r²SCAN": -60}}}}], "agreement_of_the_methods": "Each of the defect's volumes and slopes has 3 methods. Of the 3 that aren't close to zero, they agree on every sign, and their range is a median 5% of the largest size. With r²SCAN in VASP at 600 eV, on the same lattice, elastic constants and k-points, the relaxation volume of the charge 0 is 9.0 Å³ against 9.0, which differs by 1% of the host's volume per atom. Its dipole's components change by up to 0.1 eV and its principal values by 0.1, of at most 11.8.", "series_in_HSE06": {"hydrostatic_pressure": {"volume_change_%": [-1.5, 0.0, 1.5], "pressure_GPa": [3.27, 0.0, -3.08], "band_gap_eV": [5.761, 5.623, 5.485], "charge_0": {"change_in_formation_energy_meV": [177, 0, -172], "mean_distance_from_In_to_its_4_nearest_N_Å": [2.082, 2.09, 2.098]}}, "biaxial_strain_on_(0 0 1)": {"strain_%": [-2.0, -1.0, 0.0, 1.0, 2.0], "stress_GPa": [-10.51, -5.05, 0.0, 4.65, 8.92], "volume_change_per_unit_strain": 1.42, "band_gap_eV": [6.014, 5.84, 5.623, 5.405, 5.189], "charge_0": {"change_in_formation_energy_meV": [329, 164, 0, -162, -321], "mean_distance_from_In_to_its_4_nearest_N_Å": [2.072, 2.081, 2.09, 2.1, 2.11]}}, "uniaxial_stress_along_[1 0 0]": {"strain_%": [-1.0, 0.0, 1.0], "stress_GPa": [-3.53, 0.0, 3.35], "volume_change_per_unit_strain": 0.51, "band_gap_eV": [5.698, 5.623, 5.544], "charge_0": {"change_in_formation_energy_meV": [58, 0, -59], "mean_distance_from_In_to_its_4_nearest_N_Å": [2.087, 2.09, 2.093]}}}, "run_times": ["HSE06 relaxation and search for lower states of the perfect supercell, in our DFT code (160 atoms): 27 s on one H200.", "HSE06 relaxation and search for lower states, in our DFT code (160 atoms): 32 s on one H200.", "HSE06 relaxations and searches for lower states under strain of the perfect supercell, in our DFT code, 3 runs (160 atoms): 37 to 61 s each on one H200.", "HSE06 relaxations and searches for lower states under strain, in our DFT code (160 atoms): 142 s on one H200.", "DD-r²SCAN relaxation and search for lower states of the perfect supercell, in our DFT code (160 atoms): 27 s on one H200.", "DD-r²SCAN relaxation and search for lower states, in our DFT code (160 atoms): 44 s on one H200.", "r²SCAN relaxation and search for lower states of the perfect supercell, in our DFT code (160 atoms): 79 s on 8 vCPUs (AMD EPYC).", "r²SCAN relaxation and search for lower states, in our DFT code (160 atoms): 95 s on 8 vCPUs (AMD EPYC)."]}